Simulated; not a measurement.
{"formula": "Ra2InO3Cl", "space_group": "P4/nmm", "property": "orbital make-up of the electronic states", "method": {"name": "r²SCAN, with Löwdin's projections of the states", "program": "our DFT code", "known_error": "In our tests on 61 crystals, our DFT code and VASP agreed within 0.05 eV on a centre and 1 point on a share nine times in ten, but another choice of orbitals often changes a share by 10 to 60% of itself, and typically moves a centre by 0.1 eV, or by 0.3 for an early metal's d and 0.7 for a metal's p."}, "notes": ["Our DFT code projects the states on free atoms' orbitals, made orthogonal by Löwdin's method, and our own script averages over energy, so counts and shares are approximate.", "A shell's centre is the mean energy of the middle 80% of its filled states, over all its element's atoms, and its marks are the means around their 10% and 90% points. Its count includes its share of the bonds, so a formally empty shell has one too.", "What a shell has below the lowest energy that is counted, as in the 2s bands of N, O and F, is left out, so its count can be short.", "Energies are from the valence-band top, and states are counted down to −12 eV, or −17 for In 5s. A shell may have gaps between its marks, so its centre is a mean and needn't be a level. Weight in a distant band can pull a mark far out, and the centre too.", "The shares of the highest filled and the lowest empty state are means over any states that are degenerate with them. Those within 0.3 eV can differ, since a flatter band nearby can outweigh that state.", "The empty d shell of Ra is projected on for the shares, and not for the counts.", "The d shell of Ra is wide enough to take in part of the neighbours' states, so its weight in the filled states can be too high.", "These states are calculated without spin–orbit coupling, which would split In 5p.", "The remaining notes are on the crystal's structure and ground state.", "Nearly all the compounds of Ra from which the hull is built are copies of like elements' compounds, so a missing competing phase is likelier than usual.", "The gap of an oxide of Zn, Cd, In or tetravalent Sn in r²SCAN is often half the real one."], "caution": "Some of these results are doubtful; see the notes after them.", "structure": {"origin_choice": 2, "cell": {"a": 4.297, "c": 15.564}, "sites": [["Ra", "2c", 0.25, 0.25, 0.0949], ["Ra", "2c", 0.25, 0.25, 0.3513], ["In", "2c", 0.25, 0.25, 0.7878], ["O", "2c", 0.25, 0.25, 0.9221], ["O", "4f", 0.75, 0.25, 0.2351], ["Cl", "2c", 0.25, 0.25, 0.5749]], "relaxed_in": "r²SCAN", "starting_structure": "a guess, made by putting other elements into another crystal's structure, with its cell estimated from like compounds, by learned potentials and a fit to DFT's volumes"}, "values": {"filled_shells": {"In 5s": {"electrons_per_atom": 0.6, "centre_eV": -4.73, "lower_mark_eV": -9.4, "upper_mark_eV": -3.1}, "In 5p": {"electrons_per_atom": 0.8, "centre_eV": -2.73, "lower_mark_eV": -7.2, "upper_mark_eV": -1.2}, "O 2p": {"electrons_per_atom": 5.2, "centre_eV": -1.24, "lower_mark_eV": -3.6, "upper_mark_eV": -0.4}, "Cl 3p": {"electrons_per_atom": 5.8, "centre_eV": -2.66, "lower_mark_eV": -3.4, "upper_mark_eV": -2.0}}, "shares_within_0.3_eV_of_the_valence_band_top_percent": {"O 2p": 93, "Ra 6d": 1, "the rest": 5}, "shares_within_0.3_eV_of_the_conduction_band_bottom_percent": {"In 5s": 37, "O 2p": 10, "In 5p": 6, "Cl 3p": 4, "Ra 6d": 1, "the rest": 41}, "shares_of_the_highest_filled_state_percent": {"O 2p": 94, "the rest": 6}, "shares_of_the_lowest_empty_state_percent": {"In 5s": 36, "O 2p": 8, "In 5p": 6, "Cl 3p": 3, "the rest": 47}}, "ground_state": {"method": "r²SCAN", "program": "our DFT code", "energy_above_hull_meV_per_atom": 0, "magnetic_order": "none"}, "notes_on_the_results": {"notes": ["The rest of the states lies in shells that aren't named, such as most elements' outer s, or in no orbital, as between the atoms. At the conduction-band bottom it is so large that the named shells are a poor description. Most metals' empty p shells aren't projected on, so their neighbours' counts and shares take in part of that weight."]}, "run_times": {"this_property": ["Our DFT code, r²SCAN single point with density of states, 2 runs (14 atoms, 108 k-points, 676-point k-mesh for the density of states): 31 to 38 s each on 16 vCPUs (Intel Xeon).", "Of these, the runs added for the analysis of the shells (methods run: r²SCAN) used 10 vCPU-minutes.", "Of these, the runs added for the analysis of the band edges (methods run: r²SCAN) used 8.3 vCPU-minutes.", "A calculation may also rest on runs that weren't added for it."]}}